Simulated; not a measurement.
{"formula": "Fr2NbBr4Cl2", "space_group": "I4/mmm", "property": "altermagnetism and spin splitting", "method": {"name": "r²SCAN+rVV10", "program": "dft", "known_error": "Its classing of a given order agreed with a second analysis for all 137 antiferromagnets in our tests, so it is as sure as the calculated order and structure."}, "notes": ["In the calculated order, spins are opposed in half of the Nb–Nb pairs at 7.53 Å and in all at 7.68 Å. The real crystal's pattern can be another.", "The values leave out spin–orbit coupling.", "The remaining notes are on the crystal's structure and ground state.", "Nearly all the compounds of Fr from which the hull is built are copies of like elements' compounds, so a missing competing phase is likelier than usual.", "Without a U, the gap in r²SCAN+rVV10 of a compound with moments on an open d shell can be several times too narrow.", "r²SCAN+rVV10 can choose the wrong magnetic order, or give one to a crystal that really has none."], "structure": {"cell": {"a": 7.677, "c": 10.427}, "sites": [["Fr", "4d", 0, 0.5, 0.25], ["Nb", "2a", 0, 0, 0], ["Br", "8h", 0.2403, 0.2403, 0], ["Cl", "4e", 0, 0, 0.229]], "relaxed_in": "r²SCAN+rVV10", "starting_structure": "a guess, made by putting other elements into another crystal's structure, with its cell estimated from like compounds, by learned potentials and a fit to DFT's volumes"}, "values": {"is_altermagnet": false, "largest_spin_moment_within_a_sphere_μB": 0.62}, "ground_state": {"method": "r²SCAN+rVV10", "program": "dft", "energy_above_hull_meV_per_atom": 0, "magnetic_order": "antiferromagnetic"}, "notes_on_the_results": {"notes": ["It isn't an altermagnet, since a translation takes one spin's atoms to the other's, which makes the two spins' bands the same at every k-point. None of the orders that were searched is one."]}}